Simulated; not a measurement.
{"material": "Pm-3m SrTiO₃(100) on C2/c Ta₂O₅(110)", "family": "junctions of semiconductors and insulators", "design": {"substrate": "Ta2O5", "film": "SrTiO3", "fit": 1}, "method": "One abrupt interface between two stoichiometric slabs in vacuum, at 0 K, with the film strained to the substrate. Indices are on the axes of each space group's standard setting. Each crystal was relaxed beforehand in r²SCAN+rVV10 in VASP. The learned potential PET-MAD ranked its faces and endings, and with D3 chose the arrangement, and but for magnetic metals and some other magnets set the film's thinning and inner displacements and each slab's far face, which DFT holds as they are. r²SCAN+rVV10 in our DFT code (PAW, 480 eV, dipole correction) relaxed up to 6 Å on each side of the interface, and the same atoms of each slab alone, for up to three pairs of endings. The values are those of the pair with the highest work of separation less the cost of its two cuts, which is the potential's less what the bare slabs gain in DFT. Band edges are those of the unstrained bulk crystals in HSE06, plus any spin–orbit shift from r²SCAN in VASP, lined up by the atoms' potentials in each slab's middle, and followed to the interface along any field there.", "check_against_measurements": {"summary": "The valence offsets were compared with published measurements on 103 pairs, whatever face was measured, and the conduction offsets on 40, many of them derived from measured gaps. They were 0.91 and 0.93 eV off (root mean square). Half of the valence offsets were within 0.38 eV, but 19 missed by over 1 eV, and the worst by 3.9 eV. Sorted afterwards, those with a face that is said to be made neutral by a partly filled plane, or with a warning of a field, did no better than predicting no change, and those with a gap of over 6 eV were about 1.2 eV off. The work and the dipole are unchecked. About a fifth of the library was added after this comparison: most of its magnets, ordered alloys and semimetals, every crystal of over 24 atoms, and those with Pr, Nd or a noble gas.", "properties": {"valence offset": {"bar": "missed, with a mean error in a change of 0.92 eV, against a bar of 0.35 and 1.76 for predicting no change", "least_change_taken_as_resolved": "0.95 eV"}, "conduction offset": {"bar": "missed, with a mean error in a change of 0.70 eV, against a bar of 0.35 and 1.42 for predicting no change", "least_change_taken_as_resolved": "0.95 eV"}}}, "known_limit": "Our DFT code often warns that a k-mesh, which is shifted off Γ, lacks the crystal's symmetry. For 107 bulk crystals with that warning, the HSE06 gaps were within 0.1 eV of VASP's. Its effect on the slabs is untested.", "warnings": ["This is the B form of Ta₂O₅, which is made under pressure, and not the form of usual films.", "Nothing tests how far the two crystals would react in time, or whether this interface could be grown. Other faces, endings or oxygen contents can give very different values."], "caution": "Some of these results are doubtful; see the notes after them.", "substrate": {"formula": "Ta2O5", "space_group": "C2/c", "lattice_lengths_A": [12.798, 4.838, 5.511], "face": "(110)", "cells_in_the_ending": 1, "outer_planes_before_relaxing": "TaO₂, O₂ at 1.0 Å, TaO at 1.4 Å, TaO at 2.2 Å", "on_the_relaxed_bare_face": "each element's outermost atom lies at a depth of 0.0 Å for O and 0.6 Å for Ta", "hse06_gap_eV": 4.69, "r2scan_rvv10_gap_without_spin_orbit_coupling_eV": 3.68, "spin_orbit_coupling_included": true, "bare_ionisation_energy_eV": 7.62, "bare_electron_affinity_eV": 2.94}, "film": {"formula": "SrTiO3", "space_group": "Pm-3m", "lattice_lengths_A": [3.902, 3.902, 3.902], "face": "(100)", "cells_in_the_ending": 1, "outer_planes_before_relaxing": "TiO₂, SrO at 2.0 Å", "on_the_relaxed_bare_face": "each element's outermost atom lies at a depth of 0.0 Å for O, 0.2 Å for Ti and 2.0 Å for Sr", "note": "The lattice lengths are the unstrained crystal's, and the bare levels the strained film's.", "hse06_gap_eV": 3.34, "r2scan_rvv10_gap_without_spin_orbit_coupling_eV": 2.27, "spin_orbit_coupling_included": true, "bare_ionisation_energy_eV": 7.17, "bare_electron_affinity_eV": 3.84}, "fit": "5 cells of SrTiO₃(100) on 2 of Ta₂O₅(110), with [011] along [001], in 73.3 Å² and 237 atoms; the film is strained by +0.4% and −4.1% in the plane and +1.4% along its normal", "values": {"valence_offset_eV": 0.3, "conduction_offset_eV": -1.05, "work_of_separation_J_per_m2": 1.57, "shortest_distance_across_A": 1.85, "interface_dipole_eV": -0.16, "alignment": "straddling (type I), with the lower conduction edge in SrTiO₃ and the higher valence edge in SrTiO₃"}, "standard_errors": {"work_of_separation_J_per_m2": 0.02, "valence_offset_eV": 0.14, "conduction_offset_eV": 0.14, "interface_dipole_eV": 1.47, "shortest_distance_across_A": 0.05}, "definitions": {"valence_offset_eV": "The film's valence edge less the substrate's.", "conduction_offset_eV": "The film's conduction edge less the substrate's.", "work_of_separation_J_per_m2": "The energy to part the interface into two relaxed slabs, with the film still strained.", "shortest_distance_across_A": "The shortest distance between an atom of the substrate and one of the film.", "interface_dipole_eV": "How far joining raises the film's levels against the substrate's, from where a common vacuum level puts them.", "standard_errors": "Rough allowances for tied endings, a field in a slab, charge in r²SCAN's bands or a semimetal's gap on the k-mesh. They aren't statistical, and leave out the method's own error."}, "search": ["the learned potential PET-MAD, with D3's dispersion, relaxed 32 placings of 2 pairs of endings, and has a work of separation of 1.56 J/m² for this one", "Ta₂O₅ ends, before relaxing and in one cell of its face, in TaO₂, O₂ at 1.0 Å, TaO at 1.4 Å, TaO at 2.2 Å", "SrTiO₃ ends, before relaxing and in one cell of its face, in TiO₂, SrO at 2.0 Å"], "other_endings": ["in the same DFT with SrTiO₃ ending in SrO, TiO₂ at 2.0 Å, which ranks 0.03 J/m² behind: valence offset +0.02 eV, conduction offset −1.33 eV, dipole −3.10 eV and work of separation 1.53 J/m², with a bare ionisation energy of 4.51 eV for SrTiO₃ and O–Ta nearest across (its joined cell's furthest atom, of O, moved 0.72 Å; less sure, for the start of a reaction or of mixing)", "another pair of endings ties with the first, in this ranking or in the potential's alone, so its values could have come first"], "bonding": "shortest distance across 1.85 Å (Ti–O, the film's atom first); contacts within 1.17 times their covalent radii and 0.7 Å of both atoms' shortest: Ti–O 6.8 per nm² at 1.85–2.28 Å, O–Ta 6.8 per nm² at 2.06–2.26 Å", "structure": {"cell_A": [[5.511, 0.0, 0.0], [2.341, 13.31, 0.0], [0.0, 0.0, 50.4]], "symbols": "O Ta O O O Ta O O Ta O O O Ta O O Ta O O O Ta O O Ta O O O Ta O O Ta O O O Ta O O Ta O O O Ta O O Ta O O O Ta O O Ta O O O Ta O O Ta O O O Ta O O Ta O O O Ta O O Ta O O O Ta O O Ta O O O Ta O O Ta O O O Ta O O Ta O O O Ta O O Ta O O O Ta O O Ta O O O Ta O Sr O Ti O O Sr O Ti O O Sr O Ti O O Sr O Ti O O Sr O Ti O O Sr O Ti O O Sr O Ti O O Sr O Ti O O Sr O Ti O O Sr O Ti O O Sr O Ti O O Sr O Ti O O Sr O Ti O O Sr O Ti O O Sr O Ti O O Sr O Ti O O Sr O Ti O O Sr O Ti O O Sr O Ti O O Sr O Ti O O Sr O Ti O O Sr O Ti O O Sr O Ti O O Sr O Ti O O Sr O Ti O O", "substrate_atoms": 112, "positions_from_the_learned_potential_A": [[6.58, 6.51, 6.72], [2.14, 1.62, 7.37], [2.09, 3.45, 6.86], [5.14, 3.93, 7.78], [0.43, 1.41, 7.88], [1.29, 5.0, 7.97], [3.34, 1.76, 8.74], [2.85, 5.63, 8.82], [4.98, 2.69, 9.2], [5.65, 5.96, 9.29], [1.29, 3.52, 9.63], [4.01, 3.86, 10.36], [4.09, 6.01, 10.34], [5.4, 1.19, 10.44], [2.56, 1.56, 11.36], [2.2, 3.44, 11.41], [2.3, 5.55, 11.46], [5.05, 5.79, 12.14], [0.66, 3.41, 12.4], [2.91, 0.2, 12.62], [3.41, 3.61, 12.91], [4.44, 0.91, 13.38], [4.94, 4.32, 13.66], [1.68, 1.1, 13.88], [1.22, 5.38, 14.14], [3.98, 5.64, 14.79], [5.66, 1.09, 14.92], [5.3, 2.97, 14.97], [2.55, 3.3, 15.82], [2.19, 5.18, 15.87], [3.88, 0.64, 16.0], [1.12, 0.89, 16.64], [6.17, 5.17, 16.9], [2.91, 1.96, 17.13], [3.41, 5.37, 17.41], [4.44, 2.66, 17.88], [4.94, 6.08, 18.17], [1.68, 2.86, 18.39], [2.81, 0.49, 18.65], [5.53, 0.75, 19.31], [5.68, 2.85, 19.41], [5.28, 4.72, 19.46], [2.49, 5.03, 20.57], [3.8, 0.18, 20.41], [3.89, 2.45, 20.57], [1.04, 2.75, 21.2], [2.21, 0.3, 21.39], [2.92, 3.52, 21.74], [4.98, 0.47, 21.91], [4.22, 4.43, 22.77], [1.05, 1.13, 22.73], [1.45, 4.73, 23.98], [2.51, 2.36, 23.16], [5.36, 2.21, 24.0], [5.18, 4.69, 24.43], [4.82, 6.62, 23.99], [4.99, 13.17, 6.72], [6.07, 8.28, 7.37], [6.02, 10.1, 6.86], [3.56, 10.58, 7.78], [4.36, 8.06, 7.88], [5.22, 11.66, 7.97], [1.75, 8.42, 8.74], [6.78, 12.28, 8.82], [3.4, 9.35, 9.2], [4.06, 12.61, 9.29], [5.22, 10.18, 9.63], [2.43, 10.51, 10.36], [2.5, 12.66, 10.34], [3.81, 7.84, 10.44], [6.49, 8.22, 11.36], [6.12, 10.09, 11.41], [6.23, 12.2, 11.46], [3.46, 12.44, 12.14], [4.58, 10.07, 12.4], [1.32, 6.85, 12.62], [1.83, 10.27, 12.91], [2.85, 7.56, 13.38], [3.36, 10.97, 13.66], [5.61, 7.76, 13.88], [5.15, 12.04, 14.14], [2.39, 12.29, 14.79], [4.08, 7.75, 14.92], [3.72, 9.63, 14.97], [6.47, 9.96, 15.82], [6.11, 11.84, 15.87], [2.29, 7.29, 16.0], [5.05, 7.55, 16.64], [4.58, 11.83, 16.9], [6.83, 8.61, 17.13], [7.34, 12.02, 17.41], [2.85, 9.32, 17.88], [3.36, 12.73, 18.17], [5.61, 9.52, 18.39], [6.73, 7.14, 18.65], [3.95, 7.37, 19.3], [4.06, 9.53, 19.38], [3.71, 11.4, 19.47], [6.44, 11.67, 20.35], [2.23, 6.88, 20.38], [2.27, 9.07, 20.44], [4.97, 9.35, 21.13], [6.12, 6.8, 21.38], [6.89, 10.27, 21.71], [3.34, 7.27, 21.87], [2.93, 11.03, 22.45], [5.03, 7.85, 22.5], [5.71, 11.32, 22.91], [6.67, 8.87, 22.98], [4.23, 9.07, 24.0], [4.18, 10.98, 23.88], [3.96, 13.12, 24.0], [4.44, 10.14, 43.49], [7.19, 10.14, 43.68], [7.2, 10.14, 41.75], [5.85, 8.81, 41.7], [5.77, 11.48, 41.71], [4.44, 10.15, 39.69], [7.19, 10.14, 39.72], [7.19, 10.14, 37.76], [5.85, 8.81, 37.76], [5.77, 11.48, 37.76], [4.43, 10.14, 35.78], [7.19, 10.14, 35.78], [7.19, 10.14, 33.8], [5.85, 8.81, 33.8], [5.77, 11.48, 33.8], [4.43, 10.14, 31.83], [7.19, 10.14, 31.83], [7.18, 10.14, 29.91], [5.84, 8.84, 29.78], [5.76, 11.47, 29.94], [4.45, 10.12, 27.9], [7.09, 10.42, 27.81], [7.18, 10.06, 26.03], [5.88, 8.68, 26.08], [5.37, 11.33, 25.61], [7.12, 12.81, 43.49], [4.35, 12.81, 43.68], [4.36, 12.8, 41.75], [3.01, 11.48, 41.7], [0.59, 0.83, 41.71], [7.11, 12.81, 39.69], [4.35, 12.81, 39.72], [4.35, 12.81, 37.76], [3.02, 11.48, 37.76], [0.59, 0.83, 37.76], [7.11, 12.81, 35.78], [4.35, 12.81, 35.78], [4.35, 12.81, 33.8], [3.02, 11.48, 33.8], [0.59, 0.83, 33.8], [7.11, 12.81, 31.83], [4.35, 12.81, 31.83], [4.35, 12.8, 29.88], [3.01, 11.47, 29.87], [0.6, 0.82, 29.81], [7.08, 12.9, 27.99], [4.39, 12.65, 27.85], [4.41, 12.97, 25.96], [2.79, 11.36, 25.37], [0.55, 0.77, 26.29], [4.61, 4.82, 43.49], [1.84, 4.82, 43.68], [1.85, 4.82, 41.75], [6.02, 3.49, 41.7], [5.94, 6.15, 41.71], [4.6, 4.82, 39.69], [1.84, 4.82, 39.72], [1.84, 4.82, 37.76], [6.02, 3.49, 37.76], [5.94, 6.15, 37.76], [4.6, 4.82, 35.78], [1.84, 4.82, 35.78], [1.84, 4.82, 33.8], [6.02, 3.49, 33.8], [5.94, 6.15, 33.8], [4.6, 4.82, 31.83], [1.84, 4.82, 31.83], [1.87, 4.83, 29.88], [6.05, 3.49, 29.83], [5.98, 6.15, 29.82], [4.68, 4.78, 27.93], [2.07, 4.77, 27.84], [2.1, 4.81, 25.87], [6.12, 3.48, 26.07], [5.64, 5.91, 26.03], [1.94, 2.16, 43.49], [4.68, 2.16, 43.68], [4.69, 2.16, 41.75], [3.35, 0.83, 41.7], [3.26, 3.49, 41.71], [1.93, 2.16, 39.69], [4.68, 2.16, 39.72], [4.68, 2.16, 37.76], [3.35, 0.83, 37.76], [3.26, 3.49, 37.76], [1.93, 2.16, 35.78], [4.68, 2.16, 35.78], [4.68, 2.16, 33.8], [3.35, 0.83, 33.8], [3.26, 3.49, 33.8], [1.93, 2.16, 31.83], [4.68, 2.16, 31.83], [4.67, 2.19, 29.81], [3.34, 0.8, 29.84], [3.26, 3.48, 29.96], [1.94, 2.19, 27.95], [4.57, 2.24, 27.94], [4.89, 2.04, 25.76], [3.33, 0.92, 26.01], [3.67, 3.79, 25.59], [1.77, 7.48, 43.49], [4.52, 7.48, 43.68], [4.52, 7.48, 41.75], [3.18, 6.15, 41.7], [3.1, 8.81, 41.71], [1.77, 7.48, 39.69], [4.52, 7.48, 39.72], [4.52, 7.48, 37.76], [3.18, 6.15, 37.76], [3.1, 8.81, 37.76], [1.76, 7.48, 35.78], [4.52, 7.48, 35.78], [4.52, 7.48, 33.8], [3.18, 6.15, 33.8], [3.1, 8.81, 33.8], [1.76, 7.48, 31.83], [4.52, 7.48, 31.83], [4.5, 7.47, 29.75], [3.21, 6.13, 29.94], [3.05, 8.82, 29.79], [1.73, 7.39, 27.83], [4.47, 7.4, 27.9], [4.45, 7.6, 25.7], [2.92, 6.38, 25.83], [3.06, 8.87, 26.27]], "relaxed_positions_A": [[6.58, 6.51, 6.72], [2.14, 1.62, 7.37], [2.09, 3.45, 6.86], [5.14, 3.93, 7.78], [0.43, 1.41, 7.88], [1.29, 5.0, 7.97], [3.34, 1.76, 8.74], [2.85, 5.63, 8.82], [4.98, 2.69, 9.2], [5.65, 5.96, 9.29], [1.29, 3.52, 9.63], [4.01, 3.86, 10.36], [4.09, 6.01, 10.34], [5.4, 1.19, 10.44], [2.56, 1.56, 11.36], [2.2, 3.44, 11.41], [2.3, 5.55, 11.46], [5.05, 5.79, 12.14], [0.66, 3.41, 12.4], [2.91, 0.2, 12.62], [3.41, 3.61, 12.91], [4.44, 0.91, 13.38], [4.94, 4.32, 13.66], [1.68, 1.1, 13.88], [1.22, 5.38, 14.14], [3.98, 5.64, 14.79], [5.66, 1.09, 14.92], [5.3, 2.97, 14.97], [2.55, 3.3, 15.82], [2.19, 5.18, 15.87], [3.88, 0.64, 16.0], [1.12, 0.89, 16.64], [6.17, 5.17, 16.9], [2.91, 1.96, 17.13], [3.41, 5.37, 17.41], [4.44, 2.66, 17.88], [4.94, 6.08, 18.17], [1.68, 2.86, 18.39], [2.81, 0.49, 18.65], [5.55, 0.75, 19.31], [5.68, 2.85, 19.42], [5.28, 4.72, 19.47], [2.49, 5.04, 20.55], [3.8, 0.18, 20.41], [3.88, 2.45, 20.56], [1.04, 2.76, 21.2], [2.23, 0.31, 21.4], [2.92, 3.53, 21.73], [5.01, 0.47, 21.89], [4.23, 4.44, 22.75], [1.05, 1.15, 22.75], [1.45, 4.71, 23.97], [2.52, 2.36, 23.16], [5.38, 2.23, 24.0], [5.18, 4.69, 24.43], [4.85, 6.63, 24.0], [4.99, 13.17, 6.72], [6.07, 8.28, 7.37], [6.02, 10.1, 6.86], [3.56, 10.58, 7.78], [4.36, 8.06, 7.88], [5.22, 11.66, 7.97], [1.75, 8.42, 8.74], [6.78, 12.28, 8.82], [3.4, 9.35, 9.2], [4.06, 12.61, 9.29], [5.22, 10.18, 9.63], [2.43, 10.51, 10.36], [2.5, 12.66, 10.34], [3.81, 7.84, 10.44], [6.49, 8.22, 11.36], [6.12, 10.09, 11.41], [6.23, 12.2, 11.46], [3.46, 12.44, 12.14], [4.58, 10.07, 12.4], [1.32, 6.85, 12.62], [1.83, 10.27, 12.91], [2.85, 7.56, 13.38], [3.36, 10.97, 13.66], [5.61, 7.76, 13.88], [5.15, 12.04, 14.14], [2.39, 12.29, 14.79], [4.08, 7.75, 14.92], [3.72, 9.63, 14.97], [6.47, 9.96, 15.82], [6.11, 11.84, 15.87], [2.29, 7.29, 16.0], [5.05, 7.55, 16.64], [4.58, 11.83, 16.9], [6.83, 8.61, 17.13], [7.34, 12.02, 17.41], [2.85, 9.32, 17.88], [3.36, 12.73, 18.17], [5.61, 9.52, 18.39], [6.73, 7.14, 18.65], [3.96, 7.37, 19.3], [4.06, 9.53, 19.39], [3.71, 11.4, 19.48], [6.43, 11.67, 20.35], [2.23, 6.89, 20.38], [2.26, 9.07, 20.44], [4.98, 9.35, 21.12], [6.12, 6.8, 21.38], [6.88, 10.28, 21.7], [3.35, 7.26, 21.88], [2.93, 11.03, 22.43], [5.03, 7.86, 22.51], [5.72, 11.32, 22.92], [6.68, 8.87, 22.99], [4.24, 9.09, 23.99], [4.18, 10.99, 23.87], [3.95, 13.12, 24.0], [4.45, 10.14, 43.5], [7.19, 10.14, 43.68], [7.2, 10.14, 41.75], [5.86, 8.81, 41.7], [5.77, 11.47, 41.71], [4.44, 10.14, 39.69], [7.19, 10.14, 39.72], [7.19, 10.14, 37.76], [5.86, 8.81, 37.76], [5.78, 11.47, 37.76], [4.44, 10.14, 35.78], [7.19, 10.14, 35.78], [7.19, 10.14, 33.81], [5.86, 8.81, 33.81], [5.78, 11.47, 33.81], [4.44, 10.14, 31.83], [7.19, 10.14, 31.83], [7.19, 10.14, 29.92], [5.84, 8.84, 29.78], [5.77, 11.47, 29.94], [4.45, 10.12, 27.91], [7.09, 10.41, 27.8], [7.17, 10.05, 26.03], [5.88, 8.67, 26.09], [5.37, 11.32, 25.6], [7.12, 12.8, 43.5], [4.36, 12.8, 43.68], [4.36, 12.8, 41.75], [3.02, 11.47, 41.7], [0.6, 0.82, 41.71], [7.12, 12.8, 39.69], [4.36, 12.8, 39.72], [4.36, 12.8, 37.76], [3.02, 11.47, 37.76], [0.6, 0.82, 37.76], [7.11, 12.8, 35.78], [4.36, 12.8, 35.78], [4.36, 12.8, 33.81], [3.02, 11.47, 33.81], [0.6, 0.82, 33.81], [7.11, 12.8, 31.83], [4.36, 12.8, 31.83], [4.36, 12.79, 29.89], [3.0, 11.47, 29.87], [0.61, 0.82, 29.81], [7.08, 12.88, 27.99], [4.4, 12.65, 27.85], [4.41, 12.96, 25.96], [2.82, 11.35, 25.38], [0.55, 0.75, 26.28], [4.61, 4.82, 43.5], [1.85, 4.81, 43.68], [1.86, 4.81, 41.75], [6.02, 3.49, 41.7], [5.94, 6.15, 41.71], [4.61, 4.82, 39.69], [1.85, 4.81, 39.72], [1.85, 4.82, 37.76], [6.02, 3.48, 37.76], [5.94, 6.15, 37.76], [4.6, 4.82, 35.78], [1.85, 4.82, 35.78], [1.85, 4.82, 33.81], [6.02, 3.48, 33.81], [5.94, 6.15, 33.81], [4.6, 4.82, 31.83], [1.85, 4.82, 31.83], [1.88, 4.82, 29.89], [6.05, 3.49, 29.83], [5.98, 6.15, 29.82], [4.68, 4.78, 27.94], [2.07, 4.76, 27.84], [2.09, 4.8, 25.87], [6.13, 3.47, 26.07], [5.66, 5.89, 26.03], [1.94, 2.15, 43.5], [4.69, 2.15, 43.68], [4.69, 2.15, 41.75], [3.35, 0.82, 41.7], [3.27, 3.48, 41.71], [1.94, 2.15, 39.69], [4.69, 2.15, 39.72], [4.69, 2.15, 37.76], [3.35, 0.82, 37.76], [3.27, 3.48, 37.76], [1.93, 2.15, 35.78], [4.69, 2.15, 35.78], [4.69, 2.15, 33.81], [3.35, 0.82, 33.81], [3.27, 3.48, 33.81], [1.93, 2.15, 31.83], [4.69, 2.15, 31.83], [4.68, 2.18, 29.82], [3.35, 0.8, 29.84], [3.26, 3.47, 29.95], [1.94, 2.18, 27.95], [4.58, 2.24, 27.93], [4.88, 2.04, 25.77], [3.33, 0.91, 26.02], [3.68, 3.8, 25.59], [1.77, 7.48, 43.5], [4.52, 7.48, 43.68], [4.53, 7.48, 41.75], [3.18, 6.15, 41.7], [3.1, 8.81, 41.71], [1.77, 7.48, 39.69], [4.52, 7.48, 39.72], [4.52, 7.48, 37.76], [3.19, 6.15, 37.76], [3.1, 8.81, 37.76], [1.77, 7.48, 35.78], [4.52, 7.48, 35.78], [4.52, 7.48, 33.81], [3.19, 6.15, 33.81], [3.1, 8.81, 33.81], [1.77, 7.48, 31.83], [4.52, 7.48, 31.83], [4.52, 7.46, 29.75], [3.21, 6.13, 29.93], [3.05, 8.82, 29.78], [1.73, 7.38, 27.83], [4.48, 7.39, 27.9], [4.44, 7.6, 25.71], [2.95, 6.35, 25.84], [3.06, 8.87, 26.26]], "largest_force_eV_per_A": 0.052}, "notes_on_the_results": {"warnings": ["The crystals have begun to react or mix, and the values include that. These atoms have lost at least half of their shortest bonds to their own crystal, and are bonded to the other: 1 O of Ta₂O₅ (from Ta to Ti)."]}, "run_times": ["structure search with the learned potential PET-MAD and D3 (237 atoms): 499 s on 16 vCPUs (Intel Xeon).", "r²SCAN+rVV10 potentials and edges of a bulk crystal in our DFT code, 2 runs (5 to 14 atoms): 4 to 9 s each on 16 vCPUs (AMD EPYC, Intel Xeon).", "HSE06 band edges of a bulk crystal in our DFT code, 2 runs (5 to 14 atoms): 5 to 10 s each on 16 vCPUs (AMD EPYC, Intel Xeon).", "r²SCAN+rVV10 relaxation of a slab in our DFT code, 5 runs (112 to 237 atoms): 103 to 1,381 s each on 16 vCPUs (Intel Xeon).", "r²SCAN+rVV10 single point of a slab in our DFT code, 5 runs (112 to 237 atoms): 56 to 372 s each on 16 vCPUs (AMD EPYC, Intel Xeon)."]}